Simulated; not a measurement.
{"material": "Pm-3m CoAl(110) on P6₃/mmc WS₂(0001)", "family": "metals on semiconductors and insulators", "design": {"substrate": "WS2", "film": "CoAl", "fit": 1}, "method": "One abrupt interface between two stoichiometric slabs in vacuum, at 0 K, with the film strained to the substrate. Indices are on the axes of each space group's standard setting. Each crystal was relaxed beforehand in r²SCAN+rVV10 in VASP. The learned potential PET-MAD ranked its faces and endings, and with D3 chose the arrangement, and but for magnetic metals and some other magnets set the film's thinning and inner displacements and each slab's far face, which DFT holds as they are. r²SCAN+rVV10 in our DFT code (PAW, 480 eV, dipole correction) relaxed up to 6 Å on each side of the interface, and the same atoms of each slab alone, for up to three pairs of endings. The values are those of the pair with the highest work of separation less the cost of its two cuts, which is the potential's less what the bare slabs gain in DFT. Band edges are those of the unstrained bulk crystals in HSE06, plus any spin–orbit shift from r²SCAN in VASP, lined up by the atoms' potentials in each slab's middle, and followed to the interface along any field there.", "check_against_measurements": {"summary": "The barriers were compared with published measurements on 249 pairs, whatever face was measured and with a pair's two barriers related by its measured gap, and were 0.45 eV off for electrons and 0.53 for holes (root mean square), with the largest misses on wide gaps. Their differences between two substrates under one metal beat predicting none, though for electrons only narrowly without the gaps of over 5 eV, but those between two metals on one substrate didn't: they were 0.44 eV off against 0.38, though 70% of those measured at 0.2 eV or more had the right sign. The works were compared with those of 62 pairs, mostly from liquid drops on ceramics or glass and then raised by 28% (the median by which the solid metals' calculated surface energies exceed their liquids' measured surface tensions), and were 0.76 J/m² too high on average, most of all on nitrides, SiC and diamond, and their differences were worse than predicting none (1.04 against 0.54 J/m²). The dipole is unchecked. Where two metals' barriers were calculated to differ by 0.65 eV or more, the measured difference was typically a third of that, so a ranking of metals is the calculation's, and may not hold in real contacts. The 25 electron barriers that were calculated at 0.6 eV or less, with 1.5 eV or more for holes, were 0.5 eV too low on average. About a fifth of the library was added after this comparison: most of its magnets, ordered alloys and semimetals, every crystal of over 24 atoms, and those with Pr, Nd or a noble gas. Eleven electron barriers with those metals, seven of them Cr's, were then 0.77 eV off, or 0.43 without Cr on BN, which was 2.2 eV too low. Three more were stopped unfinished.", "properties": {"electron barrier": {"bar": "missed, with an error in a change of substrate of 0.63 eV, against a bar of 0.40 and 1.31 for predicting no change", "least_change_taken_as_resolved": "0.65 eV"}, "hole barrier": {"bar": "missed, with an error in a change of substrate of 0.80 eV, against a bar of 0.40 and 1.71 for predicting no change", "least_change_taken_as_resolved": "0.8 eV"}}, "failed": {"a barrier's change between two metals on one substrate": "an error of 0.44 eV, against a bar of 0.40 and 0.38 for predicting no change", "work of separation": "an error in a change of 1.04 J/m², against a bar of 0.45 and 0.54 for predicting no change"}}, "known_limit": "Against measurements of liquid metals on crystals with a gap, this method's works of separation did worse than predicting no change. They are those of ideal, clean faces, and can be many times the measured ones, above all on diamond, SiC and nitrides.", "warnings": ["Nothing tests how far the two crystals would react in time, or whether this interface could be grown. Other faces, endings or oxygen contents can give very different values."], "caution": "Some of these results are doubtful; see the notes after them.", "substrate": {"formula": "WS2", "space_group": "P6_3/mmc", "lattice_lengths_A": [3.167, 3.167, 12.419], "face": "(0001)", "cells_in_the_ending": 1, "outer_planes_before_relaxing": "S, W at 1.6 Å", "on_the_relaxed_bare_face": "each element's outermost atom lies at a depth of 0.0 Å for S and 1.6 Å for W", "hse06_gap_eV": 1.5, "r2scan_rvv10_gap_without_spin_orbit_coupling_eV": 1.11, "spin_orbit_coupling_included": true, "bare_ionisation_energy_eV": 5.45, "bare_electron_affinity_eV": 3.95}, "film": {"formula": "CoAl", "space_group": "Pm-3m", "lattice_lengths_A": [2.817, 2.817, 2.817], "face": "(110)", "cells_in_the_ending": 1, "outer_planes_before_relaxing": "CoAl, CoAl at 2.0 Å", "on_the_relaxed_bare_face": "each element's outermost atom lies at a depth of 0.0 Å for Al and 0.2 Å for Co", "note": "The lattice lengths are the unstrained crystal's, and the bare levels the strained film's.", "bare_work_function_eV": 5.01}, "fit": "4 cells of CoAl(110) on 5 of WS₂(0001), with [001] along [1-100], in 43.4 Å² and 108 atoms; the film is strained by −0.6% and −2.6% in the plane and +0.8% along its normal", "values": {"electron_barrier_eV": 0.65, "hole_barrier_eV": 0.85, "work_of_separation_J_per_m2": 0.82, "shortest_distance_across_A": 2.18, "interface_dipole_eV": 0.41}, "standard_errors": {}, "definitions": {"electron_barrier_eV": "The substrate's conduction edge less the Fermi level.", "hole_barrier_eV": "The Fermi level less the substrate's valence edge.", "work_of_separation_J_per_m2": "The energy to part the interface into two relaxed slabs, with the film still strained.", "shortest_distance_across_A": "The shortest distance between an atom of the substrate and one of the film.", "interface_dipole_eV": "How far joining raises the film's levels against the substrate's, from where a common vacuum level puts them."}, "search": ["the learned potential PET-MAD, with D3's dispersion, relaxed 32 placings, and has a work of separation of 1.38 J/m² for this one", "WS₂ ends, before relaxing and in one cell of its face, in S, W at 1.6 Å", "CoAl ends, before relaxing and in one cell of its face, in CoAl, CoAl at 2.0 Å"], "other_endings": [], "bonding": "shortest distance across 2.18 Å (Co–S, the film's atom first); contacts within 1.17 times their covalent radii and 0.7 Å of both atoms' shortest: Co–S 9.2 per nm² at 2.18–2.44 Å, Al–S 2.3 per nm² at 2.62 Å", "structure": {"cell_A": [[0.0, 5.486, 0.0], [-7.919, -2.743, 0.0], [0.0, 0.0, 48.0]], "symbols": "S W S S W S S W S S W S S W S S W S S W S S W S S W S S W S S W S S W S S W S S W S S W S S W S S W S S W S S W S S W S Co Al Co Al Co Al Co Al Co Al Co Al Co Al Co Al Co Al Co Al Co Al Co Al Co Al Co Al Co Al Co Al Co Al Co Al Co Al Co Al Co Al Co Al Co Al Co Al", "substrate_atoms": 60, "positions_from_the_learned_potential_A": [[-4.75, 0.91, 7.0], [-6.34, 1.83, 8.56], [-4.75, 0.91, 10.12], [-6.33, 1.83, 13.18], [-4.75, 0.91, 14.74], [-6.33, 1.83, 16.3], [-4.75, 0.91, 19.39], [-6.33, 1.83, 20.95], [-4.75, 0.91, 22.51], [-6.32, 0.04, 25.5], [-4.73, -0.91, 27.04], [-6.32, -0.01, 28.57], [-1.58, 0.91, 7.0], [-3.17, 1.83, 8.56], [-1.58, 0.91, 10.12], [-3.17, 1.83, 13.18], [-1.58, 0.91, 14.74], [-3.17, 1.83, 16.3], [-1.58, 0.91, 19.39], [-3.17, 1.83, 20.95], [-1.58, 0.91, 22.51], [-3.15, 0.04, 25.52], [-1.59, 4.61, 27.09], [-3.25, 0.04, 28.67], [-3.17, 3.66, 7.0], [-4.75, -0.92, 8.56], [-3.17, 3.66, 10.12], [-4.75, -0.91, 13.18], [-3.17, 3.66, 14.74], [-4.75, -0.91, 16.3], [-3.17, 3.66, 19.39], [-4.75, -0.91, 20.95], [-3.17, 3.66, 22.51], [-4.73, 2.74, 25.52], [-3.14, 1.87, 27.1], [-4.69, 2.79, 28.69], [-6.33, -1.83, 7.0], [-0.0, 1.83, 8.56], [-6.33, -1.83, 10.12], [-0.0, 1.83, 13.18], [-6.33, -1.83, 14.74], [-0.0, 1.83, 16.3], [-6.33, -1.83, 19.39], [-0.0, 1.83, 20.95], [-6.33, -1.83, 22.51], [-7.91, 2.74, 25.52], [-6.32, 1.87, 27.1], [-0.03, 0.05, 28.69], [-7.92, 0.91, 7.0], [-1.58, 4.57, 8.56], [-7.92, 0.91, 10.12], [-1.58, 4.57, 13.18], [-0.0, 3.66, 14.74], [-1.58, 4.57, 16.3], [-0.0, 3.66, 19.39], [-1.58, 4.57, 20.95], [-0.0, 3.66, 22.51], [-1.58, 2.78, 25.52], [-7.91, -0.91, 27.04], [-1.48, 2.78, 28.67], [-6.33, 0.14, 40.82], [-0.39, 1.52, 41.0], [-0.39, 2.88, 38.87], [-6.32, -1.23, 38.91], [-6.32, 0.14, 36.9], [-0.39, 1.51, 36.91], [-0.38, 2.88, 34.9], [-6.33, -1.23, 34.91], [-6.33, 0.14, 32.91], [-0.39, 1.51, 32.89], [-0.46, 2.89, 30.92], [-6.33, -1.21, 30.91], [-2.37, 0.14, 40.82], [-4.35, -1.23, 41.0], [-4.34, 0.14, 38.87], [-2.37, 4.26, 38.91], [-2.37, 0.14, 36.9], [-4.35, -1.23, 36.91], [-4.35, 0.14, 34.9], [-2.37, 4.26, 34.92], [-2.35, 0.14, 32.95], [-4.35, -1.23, 32.89], [-4.28, 0.15, 30.93], [-2.37, 4.26, 30.97], [-6.33, 2.88, 40.82], [-0.39, 4.26, 41.0], [-0.39, 0.14, 38.87], [-6.32, 1.51, 38.91], [-6.32, 2.89, 36.9], [-0.39, 4.26, 36.91], [-0.38, 0.14, 34.91], [-6.33, 1.51, 34.91], [-6.33, 2.89, 32.92], [-0.39, 4.26, 32.89], [-0.34, 0.13, 30.85], [-6.33, 1.49, 30.94], [-2.37, 2.88, 40.82], [-4.35, 1.52, 41.0], [-4.34, 2.88, 38.87], [-2.37, 1.51, 38.91], [-2.37, 2.89, 36.9], [-4.35, 1.51, 36.91], [-4.35, 2.89, 34.91], [-2.37, 1.51, 34.92], [-2.38, 2.88, 32.95], [-4.35, 1.52, 32.89], [-4.4, 2.87, 30.86], [-2.36, 1.51, 30.97]], "relaxed_positions_A": [[-4.75, 0.91, 7.0], [-6.34, 1.83, 8.56], [-4.75, 0.91, 10.12], [-6.33, 1.83, 13.18], [-4.75, 0.91, 14.74], [-6.33, 1.83, 16.3], [-4.75, 0.91, 19.39], [-6.33, 1.83, 20.95], [-4.75, 0.91, 22.51], [-6.33, 0.02, 25.54], [-4.74, -0.94, 27.07], [-6.33, -0.05, 28.61], [-1.58, 0.91, 7.0], [-3.17, 1.83, 8.56], [-1.58, 0.91, 10.12], [-3.17, 1.83, 13.18], [-1.58, 0.91, 14.74], [-3.17, 1.83, 16.3], [-1.58, 0.91, 19.39], [-3.17, 1.83, 20.95], [-1.58, 0.91, 22.51], [-3.16, 0.02, 25.56], [-1.6, 4.58, 27.14], [-3.29, 0.02, 28.73], [-3.17, 3.66, 7.0], [-4.75, -0.92, 8.56], [-3.17, 3.66, 10.12], [-4.75, -0.91, 13.18], [-3.17, 3.66, 14.74], [-4.75, -0.91, 16.3], [-3.17, 3.66, 19.39], [-4.75, -0.91, 20.95], [-3.17, 3.66, 22.51], [-4.73, 2.71, 25.56], [-3.14, 1.84, 27.14], [-4.68, 2.77, 28.74], [-6.33, -1.83, 7.0], [-0.0, 1.83, 8.56], [-6.33, -1.83, 10.12], [0.0, 1.83, 13.18], [-6.33, -1.83, 14.74], [0.0, 1.83, 16.3], [-6.33, -1.83, 19.39], [0.0, 1.83, 20.95], [-6.33, -1.83, 22.51], [-7.93, 2.71, 25.56], [-6.33, 1.85, 27.15], [-0.05, 0.03, 28.74], [-7.92, 0.91, 7.0], [-1.58, 4.57, 8.56], [-7.92, 0.91, 10.12], [-1.58, 4.57, 13.18], [0.0, 3.66, 14.74], [-1.58, 4.57, 16.3], [0.0, 3.66, 19.39], [-1.58, 4.57, 20.95], [0.0, 3.66, 22.51], [-1.58, 2.76, 25.56], [-7.91, -0.94, 27.07], [-1.44, 2.76, 28.73], [-6.33, 0.15, 40.91], [-0.39, 1.53, 41.09], [-0.39, 2.89, 38.96], [-6.33, -1.22, 39.0], [-6.33, 0.15, 36.99], [-0.39, 1.52, 37.0], [-0.39, 2.89, 34.97], [-6.33, -1.22, 34.99], [-6.33, 0.15, 32.99], [-0.39, 1.53, 32.95], [-0.46, 2.91, 30.96], [-6.33, -1.18, 30.97], [-2.37, 0.15, 40.91], [-4.35, -1.22, 41.09], [-4.35, 0.15, 38.96], [-2.37, 4.27, 39.0], [-2.37, 0.15, 36.99], [-4.35, -1.22, 37.0], [-4.35, 0.15, 34.97], [-2.37, 4.27, 35.0], [-2.35, 0.15, 33.01], [-4.35, -1.22, 32.95], [-4.27, 0.16, 30.96], [-2.37, 4.27, 31.04], [-6.33, 2.89, 40.91], [-0.39, 4.27, 41.09], [-0.39, 0.15, 38.96], [-6.33, 1.52, 39.0], [-6.33, 2.9, 36.99], [-0.39, 4.27, 37.0], [-0.39, 0.15, 34.97], [-6.33, 1.53, 34.99], [-6.33, 2.9, 32.98], [-0.39, 4.27, 32.96], [-0.34, 0.14, 30.9], [-6.33, 1.5, 31.0], [-2.37, 2.89, 40.91], [-4.35, 1.53, 41.09], [-4.35, 2.89, 38.96], [-2.37, 1.52, 39.0], [-2.37, 2.9, 36.99], [-4.35, 1.52, 37.0], [-4.35, 2.9, 34.97], [-2.37, 1.52, 35.0], [-2.38, 2.9, 33.01], [-4.35, 1.53, 32.96], [-4.4, 2.89, 30.9], [-2.36, 1.53, 31.04]], "largest_force_eV_per_A": 0.027}, "notes_on_the_results": {"warnings": ["The joined cell has rearranged, moving an atom of S in WS₂ by 1.9 Å, and another search could end elsewhere.", "Alone, the slab of WS₂ has rearranged, moving an atom of S by 1.8 Å, much as in the joined cell. Its bare levels are that slab's, and the work is measured against it."]}, "run_times": ["structure search with the learned potential PET-MAD and D3 (108 atoms): 150 s on 16 vCPUs (AMD EPYC).", "r²SCAN+rVV10 potentials and edges of a bulk crystal in our DFT code (6 atoms): 7 s on 16 vCPUs (AMD EPYC).", "HSE06 band edges of a bulk crystal in our DFT code (6 atoms): 10 s on 16 vCPUs (AMD EPYC).", "r²SCAN+rVV10 relaxation of a slab in our DFT code, 3 runs (48 to 108 atoms): 35 to 260 s each on 16 vCPUs (AMD EPYC, Intel Xeon).", "r²SCAN+rVV10 single point of a slab in our DFT code, 3 runs (48 to 108 atoms): 74 to 300 s each on 16 vCPUs (Intel Xeon)."]}